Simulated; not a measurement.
{"series": "The (110) films of Cu (fcc), with N on the upper face", "what_changes": "the thickness", "about": "These values are gathered from the members' own records, and the series may have further members that aren't given here. A pair of members is compared in the methods that have both. The methods disagree on it if two put it in opposite orders, each by more than any stated margin, and it's otherwise too close to tell if one is within that margin. Signs are counted likewise. A percentage is null where the mean size is within the margin. Agreement between methods doesn't show that they're right.", "quantities": [{"quantity": "the ballistic conductance per area along [1-10], in 1/(fΩ m²)", "methods_and_checks": ["Plane-wave DFT in VASP, for perfect, free-standing cuts through the crystal, relaxed in r²SCAN, and scaled to each other method's lattice. The cover has one atom in every 2 repeats of the bare film, or 5.5 per nm². It's perfectly ordered, so it changes the bands but scatters nothing. Its atoms lie 4.4 Å apart, in rows that are 4.1 Å apart and run at 55° to [1-10] and 35° to [001]. Sizes are nominal. The ballistic conductance counts the open channels at 300 K, and isn't a resistivity. It hasn't been checked against measurements."], "members": [{"member": "0.76 nm, of Cu12N", "note": "In r²SCAN the cover is unstable to its molecules at this coverage.", "r²SCAN": 0.413, "PBEsol": 0.42, "RPBE": 0.402}, {"member": "1.14 nm, of Cu18N", "note": "In r²SCAN the cover is unstable to its molecules at this coverage.", "r²SCAN": 0.636, "PBEsol": 0.602, "RPBE": 0.611}], "agreement": {"margin": 0.04, "all methods": {"on_each_member's_sign": {"agree": 2, "disagree": 0}, "on_each_pair's_order": {"agree": 1, "disagree": 0}}, "PBEsol against r²SCAN": {"on_each_member's_sign": {"agree": 2, "disagree": 0}, "on_each_pair's_order": {"agree": 1, "disagree": 0}, "mean_difference": -0.0135, "mean_absolute_difference_as_percent_of_the_mean_size": 3.9, "mean_absolute_difference_in_changes_between_members_as_percent_of_their_mean_size": 18.4}, "RPBE against r²SCAN": {"on_each_member's_sign": {"agree": 2, "disagree": 0}, "on_each_pair's_order": {"agree": 1, "disagree": 0}, "mean_difference": -0.018, "mean_absolute_difference_as_percent_of_the_mean_size": 3.4, "mean_absolute_difference_in_changes_between_members_as_percent_of_their_mean_size": 6.3}}}, {"quantity": "the ballistic conductance per area along [001], in 1/(fΩ m²)", "methods_and_checks": ["Plane-wave DFT in VASP, for perfect, free-standing cuts through the crystal, relaxed in r²SCAN, and scaled to each other method's lattice. The cover has one atom in every 2 repeats of the bare film, or 5.5 per nm². It's perfectly ordered, so it changes the bands but scatters nothing. Its atoms lie 4.4 Å apart, in rows that are 4.1 Å apart and run at 55° to [1-10] and 35° to [001]. Sizes are nominal. The ballistic conductance counts the open channels at 300 K, and isn't a resistivity. It hasn't been checked against measurements."], "members": [{"member": "0.76 nm, of Cu12N", "note": "In r²SCAN the cover is unstable to its molecules at this coverage.", "r²SCAN": 0.494, "PBEsol": 0.489, "RPBE": 0.454}, {"member": "1.14 nm, of Cu18N", "note": "In r²SCAN the cover is unstable to its molecules at this coverage.", "r²SCAN": 0.59, "PBEsol": 0.593, "RPBE": 0.555}], "agreement": {"margin": 0.03, "all methods": {"on_each_member's_sign": {"agree": 2, "disagree": 0}, "on_each_pair's_order": {"agree": 1, "disagree": 0}}, "PBEsol against r²SCAN": {"on_each_member's_sign": {"agree": 2, "disagree": 0}, "on_each_pair's_order": {"agree": 1, "disagree": 0}, "mean_difference": -0.001, "mean_absolute_difference_as_percent_of_the_mean_size": 0.7, "mean_absolute_difference_in_changes_between_members_as_percent_of_their_mean_size": 8.3}, "RPBE against r²SCAN": {"on_each_member's_sign": {"agree": 2, "disagree": 0}, "on_each_pair's_order": {"agree": 1, "disagree": 0}, "mean_difference": -0.0375, "mean_absolute_difference_as_percent_of_the_mean_size": 6.9, "mean_absolute_difference_in_changes_between_members_as_percent_of_their_mean_size": 5.2}}}, {"quantity": "the adsorption energy over half a molecule, in eV", "methods_and_checks": ["Plane-wave DFT in VASP, for perfect, free-standing cuts through the crystal, relaxed in r²SCAN, and scaled to each other method's lattice. The cover has one atom in every 2 repeats of the bare film, or 5.5 per nm². It's perfectly ordered, so it changes the bands but scatters nothing. Its atoms lie 4.4 Å apart, in rows that are 4.1 Å apart and run at 55° to [1-10] and 35° to [001]. Sizes are nominal. The ballistic conductance counts the open channels at 300 K, and isn't a resistivity. It hasn't been checked against measurements."], "members": [{"member": "0.76 nm, of Cu12N", "note": "In r²SCAN the cover is unstable to its molecules at this coverage.", "r²SCAN": 1.0, "PBEsol": 0.86, "RPBE": 1.46}, {"member": "1.14 nm, of Cu18N", "note": "In r²SCAN the cover is unstable to its molecules at this coverage.", "r²SCAN": 1.05, "PBEsol": 0.91, "RPBE": 1.51}], "agreement": {"margin": 0.03, "all methods": {"on_each_member's_sign": {"agree": 2, "disagree": 0}, "on_each_pair's_order": {"agree": 1, "disagree": 0}}, "PBEsol against r²SCAN": {"on_each_member's_sign": {"agree": 2, "disagree": 0}, "on_each_pair's_order": {"agree": 1, "disagree": 0}, "mean_difference": -0.14, "mean_absolute_difference_as_percent_of_the_mean_size": 13.7, "mean_absolute_difference_in_changes_between_members_as_percent_of_their_mean_size": 0.0}, "RPBE against r²SCAN": {"on_each_member's_sign": {"agree": 2, "disagree": 0}, "on_each_pair's_order": {"agree": 1, "disagree": 0}, "mean_difference": 0.46, "mean_absolute_difference_as_percent_of_the_mean_size": 44.9, "mean_absolute_difference_in_changes_between_members_as_percent_of_their_mean_size": 0.0}}}]}